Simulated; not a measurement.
{"formula": "AcSi3N5", "space_group": "P2_12_12_1", "property": "Bader charges", "method": {"name": "r²SCAN, with Bader's analysis of the density", "program": "our DFT code", "known_error": "In our tests on over 100 crystals, our DFT code's and VASP's mean charges of an element differed by 0.01 e in the median, and by about 0.3 e at most, in perchlorates, where our DFT code's match a calculation with all the electrons."}, "notes": ["Sites are numbered by element in the order of the structure's list, and are given only where an element's atoms differ by 0.05 e or more.", "A Bader charge is not an oxidation state: in a salt it's usually smaller, and in an alloy it also counts how the atoms share the space.", "Our own script averages the atoms' charges, and gives any maximum of the density on a bond between two like atoms of a non-metal or metalloid to those atoms.", "The values leave out spin–orbit coupling.", "The remaining notes are on the crystal's structure and ground state.", "The gap in r²SCAN is typically 20 to 30% too narrow, by our tests."], "values": {"mean_charges_e": {"Ac": 2.2, "Si": 3.18, "N": -2.35}, "charges_of_unlike_sites_e": {"N1": -2.32, "N2": -2.31, "N3": -2.31, "N4": -2.4, "N5": -2.4}, "mean_basin_volumes_Å3": {"Ac": 21.9, "Si": 3.2, "N": 15.8}}, "structure": {"cell": {"a": 4.876, "b": 7.886, "c": 11.475}, "sites": [["Ac", "4a", 0.0037, 0.0566, 0.1641], ["Si", "4a", 0.0106, 0.4684, 0.0424], ["Si", "4a", 0.0002, 0.6637, 0.6569], ["Si", "4a", 0.0228, 0.2944, 0.5842], ["N", "4a", 0.0272, 0.342, 0.925], ["N", "4a", 0.1391, 0.2085, 0.7096], ["N", "4a", 0.163, 0.3901, 0.1638], ["N", "4a", 0.1713, 0.9846, 0.9101], ["N", "4a", 0.1838, 0.6558, -0.002]], "relaxed_in": "r²SCAN", "starting_structure": "a guess, made by putting other elements into another crystal's structure, and relaxing or resizing it with learned potentials"}, "ground_state": {"method": "r²SCAN", "program": "our DFT code", "energy_above_hull_meV_per_atom": 0, "magnetic_order": "none"}, "run_times": {"this_property": ["Our DFT code, r²SCAN single point with Bader charges (36 atoms, 96 k-points): 48 s on 16 vCPUs (Intel Xeon)."]}}